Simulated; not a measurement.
{"material": "Fm-3m ZrO₂(110) on I-42d SiO₂(100)", "family": "junctions of semiconductors and insulators", "design": {"substrate": "SiO2 I-42d", "film": "ZrO2 Fm-3m", "fit": 1}, "method": "One abrupt interface between two stoichiometric slabs in vacuum, at 0 K, with the film strained to the substrate. Indices are on the axes of each space group's standard setting. Each crystal was relaxed beforehand in r²SCAN+rVV10 in VASP. The learned potential PET-MAD ranked its faces and endings, and with D3 chose the arrangement, and but for magnetic metals and some other magnets set the film's thinning and inner displacements and each slab's far face, which DFT holds as they are. r²SCAN+rVV10 in our DFT code (PAW, 480 eV, dipole correction) relaxed up to 6 Å on each side of the interface, and the same atoms of each slab alone, for up to three pairs of endings. The values are those of the pair with the highest work of separation less the cost of its two cuts, which is the potential's less what the bare slabs gain in DFT. Band edges are those of the unstrained bulk crystals in HSE06, plus any spin–orbit shift from r²SCAN in VASP, lined up by the atoms' potentials in each slab's middle, and followed to the interface along any field there.", "check_against_measurements": {"summary": "The valence offsets were compared with published measurements on 103 pairs, whatever face was measured, and the conduction offsets on 40, many of them derived from measured gaps. They were 0.91 and 0.93 eV off (root mean square). Half of the valence offsets were within 0.38 eV, but 19 missed by over 1 eV, and the worst by 3.9 eV. Sorted afterwards, those with a face that is said to be made neutral by a partly filled plane, or with a warning of a field, did no better than predicting no change, and those with a gap of over 6 eV were about 1.2 eV off. The work and the dipole are unchecked. About a fifth of the library was added after this comparison: most of its magnets, ordered alloys and semimetals, every crystal of over 24 atoms, and those with Pr, Nd or a noble gas.", "properties": {"valence offset": {"bar": "missed, with a mean error in a change of 0.92 eV, against a bar of 0.35 and 1.76 for predicting no change", "least_change_taken_as_resolved": "0.95 eV"}, "conduction offset": {"bar": "missed, with a mean error in a change of 0.70 eV, against a bar of 0.35 and 1.42 for predicting no change", "least_change_taken_as_resolved": "0.95 eV"}}}, "known_limit": "Our DFT code often warns that a k-mesh, which is shifted off Γ, lacks the crystal's symmetry. For 107 bulk crystals with that warning, the HSE06 gaps were within 0.1 eV of VASP's. Its effect on the slabs is untested.", "warnings": ["Nothing tests how far the two crystals would react in time, or whether this interface could be grown. Other faces, endings or oxygen contents can give very different values."], "caution": "Some of these results are doubtful; see the notes after them.", "substrate": {"formula": "SiO2", "space_group": "I-42d", "lattice_lengths_A": [4.886, 4.886, 7.298], "face": "(100)", "cells_in_the_ending": 1, "outer_planes_before_relaxing": "O, O at 0.7 Å, Si₂ at 1.2 Å, O at 1.7 Å (the cut goes through a plane of O₂, and leaves it partly filled, with O)", "on_the_relaxed_bare_face": "each element's outermost atom lies at a depth of 0.0 Å for O and 1.2 Å for Si", "hse06_gap_eV": 7.83, "r2scan_rvv10_gap_without_spin_orbit_coupling_eV": 6.53, "spin_orbit_coupling_included": false, "bare_ionisation_energy_eV": 9.83, "bare_electron_affinity_eV": 2.01}, "film": {"formula": "ZrO2", "space_group": "Fm-3m", "lattice_lengths_A": [5.081, 5.081, 5.081], "face": "(110)", "cells_in_the_ending": 1, "outer_planes_before_relaxing": "ZrO₂, ZrO₂ at 1.8 Å", "on_the_relaxed_bare_face": "each element's outermost atom lies at a depth of 0.0 Å for O and 0.2 Å for Zr", "note": "The lattice lengths are the unstrained crystal's, and the bare levels the strained film's.", "hse06_gap_eV": 5.0, "r2scan_rvv10_gap_without_spin_orbit_coupling_eV": 3.89, "spin_orbit_coupling_included": true, "bare_ionisation_energy_eV": 6.25, "bare_electron_affinity_eV": 1.26}, "fit": "2 cells of ZrO₂(110) on 1 of SiO₂(100), with [001] along [010], in 35.7 Å² and 114 atoms; the film is strained by +1.6% and −3.8% in the plane and +0.1% along its normal", "values": {"valence_offset_eV": 0.61, "conduction_offset_eV": -2.22, "work_of_separation_J_per_m2": 2.26, "shortest_distance_across_A": 1.62, "interface_dipole_eV": -2.97, "alignment": "straddling (type I), with the lower conduction edge in ZrO₂ and the higher valence edge in ZrO₂"}, "standard_errors": {}, "definitions": {"valence_offset_eV": "The film's valence edge less the substrate's.", "conduction_offset_eV": "The film's conduction edge less the substrate's.", "work_of_separation_J_per_m2": "The energy to part the interface into two relaxed slabs, with the film still strained.", "shortest_distance_across_A": "The shortest distance between an atom of the substrate and one of the film.", "interface_dipole_eV": "How far joining raises the film's levels against the substrate's, from where a common vacuum level puts them."}, "search": ["the learned potential PET-MAD, with D3's dispersion, relaxed 32 placings, and has a work of separation of 2.33 J/m² for this one", "SiO₂ ends, before relaxing and in one cell of its face, in O, O at 0.7 Å, Si₂ at 1.2 Å, O at 1.7 Å (the cut goes through a plane of O₂, and leaves it partly filled, with O)", "ZrO₂ ends, before relaxing and in one cell of its face, in ZrO₂, ZrO₂ at 1.8 Å"], "other_endings": [], "bonding": "shortest distance across 1.62 Å (O–Si, the film's atom first); contacts within 1.17 times their covalent radii and 0.7 Å of both atoms' shortest: O–Si 2.8 per nm² at 1.62 Å, Zr–O 2.8 per nm² at 1.96 Å", "structure": {"cell_A": [[4.886, 0.0, 0.0], [0.0, 7.298, 0.0], [0.0, 0.0, 53.76]], "symbols": "O O Si Si O O O O Si Si O O O O Si Si O O O O Si Si O O O O Si Si O O O O Si Si O O O O Si Si O O O O Si Si O O Zr O O Zr O O Zr O O Zr O O Zr O O Zr O O Zr O O Zr O O Zr O O Zr O O Zr O O Zr O O Zr O O Zr O O Zr O O Zr O O Zr O O Zr O O Zr O O Zr O O Zr O O Zr O O", "substrate_atoms": 48, "positions_from_the_learned_potential_A": [[4.09, 0.76, 7.23], [1.07, 2.74, 7.9], [4.72, 1.63, 8.28], [2.17, 3.28, 8.86], [3.63, 2.75, 9.01], [1.86, 4.59, 9.68], [0.54, 1.02, 9.66], [3.74, 6.36, 10.34], [2.49, 5.53, 10.89], [0.04, 0.05, 10.85], [1.29, 6.47, 11.38], [4.36, 0.91, 12.09], [2.97, 4.55, 12.08], [1.22, 2.74, 12.79], [4.89, 1.82, 13.31], [2.44, 3.65, 13.31], [3.66, 2.74, 13.84], [1.92, 4.56, 14.54], [0.53, 0.91, 14.54], [3.66, 6.39, 15.23], [2.44, 5.47, 15.76], [0.0, 0.0, 15.76], [1.22, 6.39, 16.28], [4.36, 0.91, 16.98], [2.97, 4.56, 16.98], [1.22, 2.74, 17.67], [4.89, 1.82, 18.2], [2.44, 3.65, 18.2], [3.66, 2.74, 18.73], [1.92, 4.56, 19.42], [0.53, 0.91, 19.42], [3.66, 6.39, 20.11], [2.44, 5.47, 20.64], [0.0, 0.0, 20.64], [1.22, 6.38, 21.16], [4.37, 0.88, 21.9], [2.97, 4.54, 21.84], [1.22, 2.71, 22.52], [4.88, 1.82, 23.1], [2.43, 3.63, 23.05], [3.65, 2.74, 23.59], [1.89, 4.54, 24.27], [0.51, 1.02, 24.41], [3.67, 6.42, 24.75], [2.5, 5.51, 25.4], [4.85, 7.26, 25.5], [1.25, 6.38, 25.95], [3.17, 4.7, 26.62], [3.47, 0.91, 46.29], [4.67, 2.74, 46.53], [2.29, 2.74, 46.53], [1.03, 2.74, 44.85], [2.23, 0.91, 44.7], [4.69, 0.91, 44.7], [3.48, 0.92, 42.84], [4.7, 2.74, 42.91], [2.27, 2.74, 42.91], [1.03, 2.74, 41.12], [2.25, 0.92, 41.12], [4.7, 0.91, 41.12], [3.47, 0.92, 39.32], [4.69, 2.74, 39.32], [2.26, 2.74, 39.32], [1.03, 2.74, 37.52], [2.25, 0.92, 37.52], [4.7, 0.91, 37.52], [3.47, 0.92, 35.72], [4.69, 2.74, 35.72], [2.26, 2.74, 35.72], [1.03, 2.74, 33.92], [2.25, 0.92, 33.92], [4.7, 0.91, 33.92], [3.45, 0.92, 32.15], [4.71, 2.73, 31.98], [2.33, 2.75, 32.28], [0.91, 2.66, 30.21], [2.12, 1.03, 30.47], [4.57, 0.63, 30.11], [3.27, 1.02, 28.52], [4.42, 2.78, 28.77], [2.01, 2.62, 28.38], [3.47, 4.56, 46.29], [4.67, 6.39, 46.53], [2.29, 6.39, 46.53], [1.03, 6.39, 44.85], [2.23, 4.56, 44.7], [4.69, 4.56, 44.7], [3.48, 4.57, 42.84], [4.7, 6.39, 42.91], [2.27, 6.39, 42.91], [1.03, 6.39, 41.12], [2.25, 4.56, 41.12], [4.7, 4.56, 41.12], [3.47, 4.57, 39.32], [4.69, 6.39, 39.32], [2.26, 6.39, 39.32], [1.03, 6.39, 37.52], [2.25, 4.56, 37.52], [4.7, 4.56, 37.52], [3.47, 4.57, 35.72], [4.69, 6.39, 35.72], [2.26, 6.39, 35.72], [1.03, 6.39, 33.92], [2.25, 4.56, 33.92], [4.7, 4.56, 33.92], [3.46, 4.54, 32.12], [4.73, 6.41, 32.21], [2.3, 6.36, 32.08], [1.07, 6.37, 30.4], [2.04, 4.38, 30.4], [4.47, 4.94, 30.13], [3.15, 4.37, 28.55], [4.22, 0.59, 26.85], [2.33, 6.4, 28.74]], "relaxed_positions_A": [[4.09, 0.76, 7.23], [1.07, 2.74, 7.9], [4.72, 1.63, 8.28], [2.17, 3.28, 8.86], [3.63, 2.75, 9.01], [1.86, 4.59, 9.68], [0.54, 1.02, 9.66], [3.74, 6.36, 10.34], [2.49, 5.53, 10.89], [0.04, 0.05, 10.85], [1.29, 6.47, 11.38], [4.36, 0.91, 12.09], [2.97, 4.55, 12.08], [1.22, 2.74, 12.79], [4.89, 1.82, 13.31], [2.44, 3.65, 13.31], [3.66, 2.74, 13.84], [1.92, 4.56, 14.54], [0.53, 0.91, 14.54], [3.66, 6.39, 15.23], [2.44, 5.47, 15.76], [0.0, 0.0, 15.76], [1.22, 6.39, 16.28], [4.36, 0.91, 16.98], [2.97, 4.56, 16.98], [1.22, 2.74, 17.67], [4.89, 1.82, 18.2], [2.44, 3.65, 18.2], [3.66, 2.74, 18.73], [1.92, 4.56, 19.42], [0.53, 0.91, 19.42], [3.66, 6.39, 20.11], [2.44, 5.47, 20.64], [0.0, 0.0, 20.64], [1.22, 6.38, 21.17], [4.37, 0.87, 21.9], [2.98, 4.55, 21.84], [1.2, 2.72, 22.51], [4.88, 1.83, 23.1], [2.42, 3.63, 23.05], [3.64, 2.73, 23.59], [1.89, 4.53, 24.27], [0.51, 1.04, 24.41], [3.68, 6.42, 24.73], [2.5, 5.51, 25.39], [4.85, 7.26, 25.48], [1.25, 6.39, 25.94], [3.18, 4.72, 26.61], [3.47, 0.91, 46.29], [4.67, 2.73, 46.53], [2.29, 2.74, 46.53], [1.03, 2.73, 44.85], [2.23, 0.91, 44.7], [4.69, 0.91, 44.69], [3.48, 0.92, 42.84], [4.7, 2.74, 42.91], [2.27, 2.74, 42.9], [1.03, 2.74, 41.11], [2.25, 0.91, 41.11], [4.7, 0.91, 41.11], [3.47, 0.91, 39.31], [4.69, 2.74, 39.31], [2.26, 2.74, 39.31], [1.03, 2.74, 37.52], [2.25, 0.91, 37.52], [4.7, 0.91, 37.52], [3.47, 0.91, 35.72], [4.69, 2.74, 35.72], [2.26, 2.74, 35.72], [1.03, 2.74, 33.92], [2.25, 0.91, 33.92], [4.7, 0.91, 33.92], [3.45, 0.93, 32.13], [4.74, 2.73, 31.98], [2.36, 2.74, 32.29], [0.88, 2.67, 30.17], [2.1, 1.04, 30.46], [4.55, 0.62, 30.09], [3.24, 1.01, 28.5], [4.39, 2.77, 28.74], [1.99, 2.63, 28.35], [3.47, 4.56, 46.29], [4.67, 6.38, 46.53], [2.29, 6.38, 46.53], [1.03, 6.38, 44.85], [2.23, 4.56, 44.7], [4.69, 4.56, 44.69], [3.48, 4.57, 42.84], [4.7, 6.38, 42.91], [2.27, 6.38, 42.9], [1.03, 6.39, 41.11], [2.25, 4.56, 41.11], [4.7, 4.56, 41.11], [3.47, 4.56, 39.31], [4.69, 6.39, 39.31], [2.26, 6.39, 39.31], [1.03, 6.39, 37.52], [2.25, 4.56, 37.52], [4.7, 4.56, 37.52], [3.47, 4.56, 35.72], [4.69, 6.39, 35.72], [2.26, 6.39, 35.72], [1.03, 6.39, 33.92], [2.25, 4.56, 33.92], [4.7, 4.56, 33.92], [3.46, 4.54, 32.11], [4.75, 6.4, 32.2], [2.32, 6.36, 32.07], [1.08, 6.38, 30.4], [2.04, 4.38, 30.4], [4.48, 4.92, 30.11], [3.13, 4.37, 28.54], [4.22, 0.57, 26.85], [2.31, 6.4, 28.73]], "largest_force_eV_per_A": 0.07}, "notes_on_the_results": {"warnings": ["Alone, the slab of SiO₂ has states deep in its gap, as a face that isn't fully reconstructed does. Its bare levels, the dipole and the work may therefore be far from a real surface's, and so may the line-up where the crystals hardly bond.", "In the slab of ZrO₂, the elements' potentials have shifted from the bulk's by amounts that differ by 0.26 eV, and their mean places its edges.", "The joined cell has rearranged, moving an atom of O in ZrO₂ by 2.3 Å, and another search could end elsewhere.", "The crystals have begun to react or mix, and the values include that. These atoms have lost at least half of their shortest bonds to their own crystal, and are bonded to the other: 1 O of ZrO₂ (from Zr to Si).", "Alone, the slab of SiO₂ has rearranged, moving an atom of O by 2.2 Å. Its bare levels are that slab's, and the work is measured against it."]}, "run_times": ["structure search with the learned potential PET-MAD and D3 (114 atoms): 367 s on 16 vCPUs (AMD EPYC).", "r²SCAN+rVV10 potentials and edges of a bulk crystal in our DFT code, 2 runs (3 to 6 atoms): 3 to 6 s each on 16 vCPUs (AMD EPYC).", "HSE06 band edges of a bulk crystal in our DFT code, 2 runs (3 to 6 atoms): 7 to 8 s each on 16 vCPUs (AMD EPYC, Intel Xeon).", "r²SCAN+rVV10 relaxation of a slab in our DFT code, 3 runs (48 to 114 atoms): 56 to 201 s each on 16 vCPUs (Intel Xeon).", "r²SCAN+rVV10 single point of a slab in our DFT code, 3 runs (48 to 114 atoms): 51 to 122 s each on 16 vCPUs (Intel Xeon)."]}